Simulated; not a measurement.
{"material": "P-4m2 AlInP₂(112) [zincblende (110)] on Fd-3m ZnGa₂O₄(110)", "family": "junctions of semiconductors and insulators", "design": {"substrate": "ZnGa2O4", "film": "AlInP2", "fit": 1}, "method": "One abrupt interface between two stoichiometric slabs in vacuum, at 0 K, with the film strained to the substrate. Indices are on the axes of each space group's standard setting. Each crystal was relaxed beforehand in r²SCAN+rVV10 in VASP. The learned potential PET-MAD ranked its faces and endings, and with D3 chose the arrangement, and but for magnetic metals and some other magnets set the film's thinning and inner displacements and each slab's far face, which DFT holds as they are. r²SCAN+rVV10 in our DFT code (PAW, 480 eV, dipole correction) relaxed up to 6 Å on each side of the interface, and the same atoms of each slab alone, for up to three pairs of endings. The values are those of the pair with the highest work of separation less the cost of its two cuts, which is the potential's less what the bare slabs gain in DFT. Band edges are those of the unstrained bulk crystals in HSE06, plus any spin–orbit shift from r²SCAN in VASP, lined up by the atoms' potentials in each slab's middle, and followed to the interface along any field there.", "check_against_measurements": {"summary": "The valence offsets were compared with published measurements on 103 pairs, whatever face was measured, and the conduction offsets on 40, many of them derived from measured gaps. They were 0.91 and 0.93 eV off (root mean square). Half of the valence offsets were within 0.38 eV, but 19 missed by over 1 eV, and the worst by 3.9 eV. Sorted afterwards, those with a face that is said to be made neutral by a partly filled plane, or with a warning of a field, did no better than predicting no change, and those with a gap of over 6 eV were about 1.2 eV off. The work and the dipole are unchecked. About a fifth of the library was added after this comparison: most of its magnets, ordered alloys and semimetals, every crystal of over 24 atoms, and those with Pr, Nd or a noble gas.", "properties": {"valence offset": {"bar": "missed, with a mean error in a change of 0.92 eV, against a bar of 0.35 and 1.76 for predicting no change", "least_change_taken_as_resolved": "0.95 eV"}, "conduction offset": {"bar": "missed, with a mean error in a change of 0.70 eV, against a bar of 0.35 and 1.42 for predicting no change", "least_change_taken_as_resolved": "0.95 eV"}}}, "known_limit": "Our DFT code often warns that a k-mesh, which is shifted off Γ, lacks the crystal's symmetry. For 107 bulk crystals with that warning, the HSE06 gaps were within 0.1 eV of VASP's. Its effect on the slabs is untested.", "warnings": ["AlInP₂ is a small ordered cell, which stands for a crystal whose mixed atoms are usually disordered. Its gap and band edges may differ from a random one's by a few tenths of an eV.", "Nothing tests how far the two crystals would react in time, or whether this interface could be grown. Other faces, endings or oxygen contents can give very different values."], "caution": "Some of these results are doubtful; see the notes after them.", "substrate": {"formula": "ZnGa2O4", "space_group": "Fd-3m", "lattice_lengths_A": [8.322, 8.322, 8.322], "face": "(110)", "cells_in_the_ending": 1, "outer_planes_before_relaxing": "GaO₂, Zn₂Ga₂O₄ at 1.6 Å, Ga₂O₄ at 3.1 Å (the cut goes through a plane of Ga₂O₄, and leaves it partly filled, with GaO₂)", "on_the_relaxed_bare_face": "each element's outermost atom lies at a depth of 0.0 Å for O, 0.4 Å for Ga and 1.4 Å for Zn", "hse06_gap_eV": 4.42, "r2scan_rvv10_gap_without_spin_orbit_coupling_eV": 3.2, "spin_orbit_coupling_included": true, "bare_ionisation_energy_eV": 8.62, "bare_electron_affinity_eV": 4.2}, "film": {"formula": "AlInP2", "space_group": "P-4m2", "lattice_lengths_A": [4.0, 4.0, 5.688], "face": "(112)", "cells_in_the_ending": 1, "outer_planes_before_relaxing": "AlInP₂, AlInP₂ at 2.1 Å", "on_the_relaxed_bare_face": "each element's outermost atom lies at a depth of 0.0 Å for P, 0.6 Å for In and 0.7 Å for Al", "note": "The lattice lengths are the unstrained crystal's, and the bare levels the strained film's.", "hse06_gap_eV": 2.19, "r2scan_rvv10_gap_without_spin_orbit_coupling_eV": 1.84, "spin_orbit_coupling_included": true, "bare_ionisation_energy_eV": 5.99, "bare_electron_affinity_eV": 3.81}, "fit": "1 cell of AlInP₂(112) on 1 of ZnGa₂O₄(110), with [1-10] along [1-10], in 49.0 Å² and 134 atoms; the film is strained by +4.0% and +3.8% in the plane and −2.3% along its normal", "values": {"valence_offset_eV": 2.64, "conduction_offset_eV": 0.4, "work_of_separation_J_per_m2": 1.53, "shortest_distance_across_A": 1.81, "interface_dipole_eV": 0.01, "alignment": "staggered (type II), with the lower conduction edge in ZnGa₂O₄ and the higher valence edge in AlInP₂"}, "standard_errors": {}, "definitions": {"valence_offset_eV": "The film's valence edge less the substrate's.", "conduction_offset_eV": "The film's conduction edge less the substrate's.", "work_of_separation_J_per_m2": "The energy to part the interface into two relaxed slabs, with the film still strained.", "shortest_distance_across_A": "The shortest distance between an atom of the substrate and one of the film.", "interface_dipole_eV": "How far joining raises the film's levels against the substrate's, from where a common vacuum level puts them."}, "search": ["the learned potential PET-MAD, with D3's dispersion, relaxed 32 placings, and has a work of separation of 1.54 J/m² for this one", "ZnGa₂O₄ ends, before relaxing and in one cell of its face, in GaO₂, Zn₂Ga₂O₄ at 1.6 Å, Ga₂O₄ at 3.1 Å (the cut goes through a plane of Ga₂O₄, and leaves it partly filled, with GaO₂)", "AlInP₂ ends, before relaxing and in one cell of its face, in AlInP₂, AlInP₂ at 2.1 Å", "AlInP₂'s indices are on its ordered cell's axes, and its (112) is the (110) face of its parent zincblende"], "other_endings": [], "bonding": "shortest distance across 1.81 Å (Al–O, the film's atom first); contacts within 1.17 times their covalent radii and 0.7 Å of both atoms' shortest: Al–O 2.0 per nm² at 1.81 Å, In–O 4.1 per nm² at 2.30–2.38 Å, P–Zn 2.0 per nm² at 2.35 Å, P–Ga 2.0 per nm² at 2.46 Å", "structure": {"cell_A": [[5.885, 0.0, 0.0], [0.0, 8.322, 0.0], [0.0, 0.0, 51.2]], "symbols": "O Ga O Zn Zn Ga Ga O O O O O O Ga Ga O O Zn Zn Ga Ga O O O O O O Ga Ga O O Zn Zn Ga Ga O O O O O O Ga Ga O O Zn Zn Ga Ga O O O O O O Ga Ga O O Zn Zn Ga Ga O O O O O O Ga Ga O O Zn Zn Ga Ga O O O O O O Ga Ga O O Zn Zn Ga Ga O O O O O Ga O P In Al P P In Al P P In Al P P In Al P P In Al P P In Al P P In Al P P In Al P P In Al P", "substrate_atoms": 98, "positions_from_the_learned_potential_A": [[2.95, 4.87, 6.84], [2.95, 3.18, 7.27], [2.94, 1.29, 7.22], [2.94, 6.18, 8.24], [5.88, 3.94, 8.85], [1.6, 0.92, 8.63], [4.28, 0.91, 8.63], [4.34, 2.92, 8.6], [4.46, 7.41, 8.55], [1.55, 2.93, 8.59], [1.43, 7.41, 8.55], [2.94, 1.16, 10.0], [0.0, 0.96, 9.73], [0.0, 7.22, 9.81], [2.94, 3.12, 10.08], [2.94, 5.07, 10.11], [0.0, 5.3, 10.12], [5.88, 2.03, 11.44], [2.94, 8.23, 11.52], [4.4, 5.24, 11.46], [1.49, 5.24, 11.46], [1.31, 7.18, 11.45], [1.58, 3.22, 11.48], [4.57, 7.18, 11.45], [4.31, 3.22, 11.48], [0.0, 5.3, 12.79], [2.94, 5.11, 12.79], [2.94, 3.12, 12.93], [0.0, 7.28, 12.93], [0.0, 0.95, 13.06], [2.94, 1.14, 13.06], [2.94, 6.24, 14.4], [0.0, 4.16, 14.4], [1.47, 1.04, 14.4], [4.41, 1.04, 14.4], [4.28, 3.03, 14.4], [4.55, 7.38, 14.4], [1.61, 3.03, 14.4], [1.34, 7.38, 14.4], [2.94, 1.14, 15.73], [0.0, 0.95, 15.73], [0.0, 7.28, 15.87], [2.94, 3.12, 15.87], [2.94, 5.11, 16.0], [0.0, 5.3, 16.0], [0.0, 2.08, 17.34], [2.94, 0.0, 17.34], [4.41, 5.2, 17.34], [1.47, 5.2, 17.34], [1.34, 7.19, 17.34], [1.61, 3.22, 17.34], [4.55, 7.19, 17.34], [4.28, 3.22, 17.34], [0.0, 5.3, 18.68], [2.94, 5.11, 18.68], [2.94, 3.12, 18.81], [0.0, 7.28, 18.81], [0.0, 0.95, 18.94], [2.94, 1.14, 18.94], [2.94, 6.24, 20.28], [0.0, 4.16, 20.28], [1.47, 1.04, 20.28], [4.41, 1.04, 20.28], [4.28, 3.03, 20.28], [4.55, 7.38, 20.28], [1.61, 3.03, 20.28], [1.34, 7.38, 20.28], [2.94, 1.14, 21.62], [0.0, 0.95, 21.62], [0.0, 7.28, 21.75], [2.94, 3.12, 21.75], [2.94, 5.11, 21.89], [0.0, 5.3, 21.89], [5.87, 2.06, 23.21], [2.94, 8.28, 23.2], [4.4, 5.23, 23.2], [1.45, 5.2, 23.22], [1.31, 7.19, 23.31], [1.58, 3.2, 23.15], [4.56, 7.2, 23.21], [4.28, 3.21, 23.22], [5.85, 5.29, 24.59], [2.93, 5.09, 24.52], [2.91, 3.09, 24.57], [5.85, 7.25, 24.79], [5.84, 0.98, 24.93], [2.93, 1.1, 24.89], [2.91, 6.29, 26.08], [5.69, 4.2, 26.19], [1.45, 1.1, 26.08], [4.39, 0.93, 26.23], [4.12, 2.95, 26.14], [4.45, 7.37, 26.04], [1.44, 3.13, 25.85], [1.32, 7.5, 26.33], [2.06, 1.76, 27.79], [2.71, 3.51, 27.27], [2.55, 5.24, 27.69], [5.22, 0.88, 44.36], [0.38, 6.97, 43.74], [0.39, 2.87, 43.68], [5.04, 4.79, 44.23], [2.3, 2.93, 42.29], [3.7, 0.76, 42.29], [3.73, 4.9, 42.25], [2.32, 6.89, 42.12], [5.23, 5.01, 40.33], [0.74, 2.82, 40.21], [0.8, 6.99, 40.22], [5.21, 0.64, 40.18], [2.31, 7.08, 38.36], [3.71, 4.9, 38.28], [3.75, 0.73, 38.28], [2.31, 2.71, 38.2], [5.25, 0.83, 36.4], [0.77, 6.97, 36.32], [0.81, 2.8, 36.32], [5.25, 4.78, 36.24], [2.31, 2.9, 34.44], [3.71, 0.71, 34.36], [3.75, 4.87, 34.36], [2.31, 6.85, 34.28], [5.19, 4.99, 32.43], [0.69, 2.82, 32.48], [0.81, 6.91, 32.39], [5.27, 0.58, 32.32], [2.26, 7.03, 30.48], [3.69, 4.89, 30.25], [3.7, 0.63, 30.48], [2.41, 2.65, 30.63], [5.11, 0.62, 28.56], [0.78, 6.74, 28.37], [0.8, 2.29, 28.99], [5.55, 4.43, 28.52]], "relaxed_positions_A": [[2.95, 4.87, 6.84], [2.95, 3.18, 7.27], [2.94, 1.29, 7.22], [2.94, 6.18, 8.24], [5.88, 3.94, 8.85], [1.6, 0.92, 8.63], [4.28, 0.91, 8.63], [4.34, 2.92, 8.6], [4.46, 7.41, 8.55], [1.55, 2.93, 8.59], [1.43, 7.41, 8.55], [2.94, 1.16, 10.0], [0.0, 0.96, 9.73], [0.0, 7.22, 9.81], [2.94, 3.12, 10.08], [2.94, 5.07, 10.11], [0.0, 5.3, 10.12], [5.88, 2.03, 11.44], [2.94, 8.23, 11.52], [4.4, 5.24, 11.46], [1.49, 5.24, 11.46], [1.31, 7.18, 11.45], [1.58, 3.22, 11.48], [4.57, 7.18, 11.45], [4.31, 3.22, 11.48], [0.0, 5.3, 12.79], [2.94, 5.11, 12.79], [2.94, 3.12, 12.93], [0.0, 7.28, 12.93], [0.0, 0.95, 13.06], [2.94, 1.14, 13.06], [2.94, 6.24, 14.4], [0.0, 4.16, 14.4], [1.47, 1.04, 14.4], [4.41, 1.04, 14.4], [4.28, 3.03, 14.4], [4.55, 7.38, 14.4], [1.61, 3.03, 14.4], [1.34, 7.38, 14.4], [2.94, 1.14, 15.73], [0.0, 0.95, 15.73], [0.0, 7.28, 15.87], [2.94, 3.12, 15.87], [2.94, 5.11, 16.0], [0.0, 5.3, 16.0], [0.0, 2.08, 17.34], [2.94, 0.0, 17.34], [4.41, 5.2, 17.34], [1.47, 5.2, 17.34], [1.34, 7.19, 17.34], [1.61, 3.22, 17.34], [4.55, 7.19, 17.34], [4.28, 3.22, 17.34], [0.0, 5.3, 18.68], [2.94, 5.11, 18.68], [2.94, 3.12, 18.81], [0.0, 7.28, 18.81], [0.0, 0.95, 18.94], [2.94, 1.14, 18.94], [2.94, 6.24, 20.28], [0.0, 4.16, 20.28], [1.47, 1.04, 20.28], [4.41, 1.04, 20.28], [4.28, 3.03, 20.28], [4.55, 7.38, 20.28], [1.61, 3.03, 20.28], [1.34, 7.38, 20.28], [2.94, 1.14, 21.62], [0.0, 0.95, 21.62], [0.0, 7.28, 21.75], [2.94, 3.12, 21.75], [2.94, 5.11, 21.89], [0.0, 5.3, 21.89], [5.87, 2.07, 23.23], [2.94, 8.29, 23.23], [4.4, 5.23, 23.21], [1.45, 5.2, 23.23], [1.31, 7.19, 23.28], [1.58, 3.2, 23.14], [4.56, 7.2, 23.19], [4.28, 3.21, 23.21], [5.85, 5.3, 24.58], [2.93, 5.09, 24.51], [2.9, 3.09, 24.58], [5.85, 7.25, 24.8], [5.84, 0.98, 24.92], [2.91, 1.11, 24.88], [2.91, 6.29, 26.09], [5.7, 4.2, 26.22], [1.44, 1.11, 26.09], [4.39, 0.94, 26.23], [4.11, 2.95, 26.13], [4.43, 7.39, 26.01], [1.44, 3.13, 25.85], [1.32, 7.5, 26.31], [2.06, 1.77, 27.79], [2.71, 3.51, 27.29], [2.51, 5.24, 27.65], [5.23, 0.84, 44.4], [0.38, 6.93, 43.78], [0.4, 2.84, 43.72], [5.04, 4.76, 44.28], [2.3, 2.9, 42.33], [3.71, 0.73, 42.34], [3.74, 4.87, 42.3], [2.32, 6.86, 42.17], [5.23, 4.98, 40.38], [0.75, 2.78, 40.26], [0.81, 6.96, 40.27], [5.22, 0.6, 40.23], [2.31, 7.05, 38.41], [3.72, 4.86, 38.33], [3.76, 0.7, 38.33], [2.31, 2.68, 38.25], [5.25, 0.79, 36.45], [0.77, 6.93, 36.37], [0.82, 2.77, 36.37], [5.25, 4.74, 36.29], [2.31, 2.86, 34.49], [3.72, 0.68, 34.41], [3.76, 4.84, 34.41], [2.31, 6.81, 34.33], [5.2, 4.95, 32.47], [0.7, 2.78, 32.54], [0.82, 6.88, 32.43], [5.27, 0.54, 32.36], [2.27, 7.0, 30.5], [3.7, 4.85, 30.34], [3.72, 0.6, 30.51], [2.41, 2.61, 30.67], [5.12, 0.59, 28.56], [0.79, 6.71, 28.41], [0.81, 2.28, 29.01], [5.53, 4.4, 28.56]], "largest_force_eV_per_A": 0.055}, "notes_on_the_results": {"warnings": ["ZnGa₂O₄'s bare levels, and so the dipole, are those of its partly filled plane, and may be far from a real surface's. So may the line-up, where the crystals hardly bond."]}, "run_times": ["structure search with the learned potential PET-MAD and D3 (134 atoms): 607 s on 16 vCPUs (AMD EPYC).", "r²SCAN+rVV10 potentials and edges of a bulk crystal in our DFT code, 2 runs (4 to 14 atoms): 4 to 5 s each on 16 vCPUs (AMD EPYC).", "HSE06 band edges of a bulk crystal in our DFT code, 2 runs (4 to 14 atoms): 7 to 18 s each on 16 vCPUs (AMD EPYC, Intel Xeon).", "r²SCAN+rVV10 relaxation of a slab in our DFT code, 3 runs (36 to 134 atoms): 41 to 685 s each on 16 vCPUs (AMD EPYC, Intel Xeon).", "r²SCAN+rVV10 single point of a slab in our DFT code, 3 runs (36 to 134 atoms): 29 to 296 s each on 16 vCPUs (AMD EPYC, Intel Xeon)."]}